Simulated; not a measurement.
{"subject": "Diffusion of Nb along the coincidence interface of Rh(111) with Ti-terminated TiN(111)", "series": ["Solutes and the host's own atoms diffusing along the coincidence interface of Rh(111) with Ti-terminated TiN(111), in which the moving element changes", "Diffusion of Nb along interfaces of Rh (fcc), in which the liner or cap changes"], "method": "Plane-wave PAW r²SCAN, at a cutoff of 510 eV, with no spin–orbit coupling, zero-point energy, tunnelling or entropy. The periodic cell has 187 sites and one defect, 10.7 Å from its images. Its size is fixed, as are the atoms at its second interface, 13.2 Å away through the Rh and 9.4 Å on the other side. The perfect crystal's cell has 108 sites, and meshes that are about as dense. A learned potential proposed the defect's forms and the hops between them, some of several atoms at once, from 4.5 Å into the Rh, where heights are negative, to 1.0 Å beyond the interface. The guest wasn't tried on the sites of the TiN or inside that, where it may lie lower. An optimiser of ours then relaxed on r²SCAN's forces the forms that might be lowest, and the forms and saddles of the lowest routes, aiming at 0.03 eV/Å, on 4 k-points and with a Gaussian smearing of 0.25 eV. Those runs had no spin. It passed by those of the host's hops that the potential, corrected by the case's DFT results, put about 0.3 eV or more under their route's top. Hops in which atoms pass from site to site in a ring round the cell were left out. Each relaxed hop was traced from end to end, in steps that move no atom by more than about 1 Å, so a short one may have no points but its ends and its top. No frequencies were calculated. Each energy is a single point on 25 k-points, with a search for lower electronic states, extrapolated from a smearing of 0.15 eV. There the program solves a few k-points and interpolates to the rest, and the search's trials take a coarser mesh. The other methods are such single points on r²SCAN's deciding structures, on 25 k-points, scaled to their own volume of Rh: PBEsol (480 eV, lengths × 0.9943) and RPBE (480 eV, lengths × 1.0142). Lengths, charges and moments are r²SCAN's. A route is a chain of hops that carries Nb on without end, at least partly along the named direction, and its migration barrier is its highest point over that defect's lowest form. A guest and its vacancy or extra atom travel together, within about half the cell's width, so routes on which they part are left out. Each activation energy counts from the lowest state in its own cell, so where the interface binds the mover it can have a higher one than the crystal and still carry more. An activation energy adds the cost of forming that defect from the lowest state of Nb in the same cell, with the host's atoms taken from or given to the perfect crystal.", "known_errors": "In random cases without a gap, a second search, twice as hard and on another potential, changed the easiest direction's value by 0.03 eV on average (2% of the mean value), and by over 0.1 eV in 4 of 32, and the other direction's by 0.02 eV on average (1% of the mean value), and by over 0.1 eV in 3 of 32. In tests, mostly of metals' grain boundaries, a new search in a cell of about twice the area changed the easiest direction's value by 0.15 eV on average (8% of the mean value), and by over 0.1 eV in 7 of 12, and the other direction's by 0.13 eV on average (6% of the mean value), and by over 0.1 eV in 3 of 11. One ordered boundary or interface at 0 K isn't a real one, which is more disordered and has many routes.", "lab_check": "This sort missed its lab check, of activation energies along wires' interfaces. Differences between liners or caps were off by 0.39 eV, or 128% of their measured size. Real liners and caps are often amorphous, and ours are crystals.", "clean_interface": {"method": "r²SCAN", "surface_cells_of_wire_and_partner": [16, 13], "angle_between_their_shortest_lattice_vectors_deg": 13.9, "wire_strain_percent": 0, "partner_principal_strains_percent": [-0.4, -0.4], "wire_thickness_A": 13.2, "partner_thickness_A": 9.4, "wire_atoms_in_a_full_layer": 16, "wire_atoms_added_at_the_interface": 0, "wires_outer_layers": [{"atoms": 16, "spacing_from_the_partners_first_layer_A": 2.15}], "pairs_across_the_interface": {"Rh-N": {"shortest_A": 3.32}, "Rh-Ti": {"shortest_A": 2.34, "within_3.62_A": {"pairs_per_nm2": 54.0, "mean_A": 2.91}}}, "work_of_separation_J_m2": 5.56, "work_of_parting_one_layer_within_the_wire_J_m2": 3.4, "found_by": "learned potentials' searches over translations and the number of the wire's atoms, with the lowest forms relaxed in r²SCAN. The orientation and termination were chosen, and the interface was kept sharp."}, "doubts": ["Some of these results are doubtful; see the notes after them."], "in_the_perfect_crystal": [{"defect": "Nb on a site", "searched": {"PET-MAD": {"starts": 5, "forms": 1}, "r²SCAN": {"forms": 1}}, "forms": [{"form": "A", "Nb": {"neighbours_A": {"Rh": [2.69, 2.69, 2.69, 2.69, 2.69, 2.69, 2.69, 2.69, 2.69, 2.69, 2.69, 2.69]}, "next_atom_beyond_those_A": 3.8, "Voronoi_volume_A3": 13.8, "from_the_nearest_Rh_site_A": 0.0, "Bader_charge_e": 1.52}, "over_the_lowest_form_eV": {"r²SCAN": 0.0}}], "lowest_form_over_the_lowest_state_of_Nb_here_eV": {"r²SCAN": 0.0, "PBEsol": 0.0, "RPBE": 0.0}}, {"defect": "Nb in place of Rh, with one Rh vacancy", "searched": {"PET-MAD": {"starts": 20, "forms": 7, "paths": 22}, "r²SCAN": {"forms": 5, "paths": 2, "further_tops_looked_at": 4}}, "forms": [{"form": "A", "Nb": {"neighbours_A": {"Rh": [2.67, 2.67, 2.67, 2.67, 2.69, 2.69, 2.7, 2.71, 2.71, 2.71, 2.71, 2.75]}, "next_atom_beyond_those_A": 3.76, "Voronoi_volume_A3": 13.8, "from_the_nearest_Rh_site_A": 0.05, "Bader_charge_e": 1.52}, "emptiest_Rh_site_before_it_was_emptied": {"neighbours_A": {"Rh": [2.69, 2.69, 2.69, 2.69, 2.69, 2.69, 2.69, 2.69, 2.69, 2.69, 2.69, 2.69]}, "next_atom_beyond_those_A": 3.8, "Voronoi_volume_A3": 13.7}, "nearest_atom_to_that_site_now_A": 2.62, "Nb_to_that_A": 5.32, "over_the_lowest_form_eV": {"r²SCAN": 0.0}}, {"form": "B", "Nb": {"neighbours_A": {"Rh": [2.69, 2.69, 2.69, 2.69, 2.69, 2.69, 2.69, 2.69, 2.69, 2.69, 2.69, 2.69]}, "next_atom_beyond_those_A": 3.79, "Voronoi_volume_A3": 13.8, "from_the_nearest_Rh_site_A": 0.0, "Bader_charge_e": 1.52}, "emptiest_Rh_site_before_it_was_emptied": {"neighbours_A": {"Rh": [2.69, 2.69, 2.69, 2.69, 2.69, 2.69, 2.69, 2.69, 2.69, 2.69, 2.69, 2.69]}, "next_atom_beyond_those_A": 3.8, "Voronoi_volume_A3": 13.7}, "nearest_atom_to_that_site_now_A": 2.62, "Nb_to_that_A": 7.11, "over_the_lowest_form_eV": {"r²SCAN": 0.07}}, {"form": "C", "Nb": {"neighbours_A": {"Rh": [2.63, 2.63, 2.63, 2.63, 2.69, 2.69, 2.74, 2.74, 2.74, 2.74, 2.76]}, "next_atom_beyond_those_A": 3.69, "Voronoi_volume_A3": 14.9, "from_the_nearest_Rh_site_A": 0.1, "Bader_charge_e": 1.51}, "emptiest_Rh_site_before_it_was_emptied": {"neighbours_A": {"Rh": [2.69, 2.69, 2.69, 2.69, 2.69, 2.69, 2.69, 2.69, 2.69, 2.69, 2.69, 2.69]}, "next_atom_beyond_those_A": 3.8, "Voronoi_volume_A3": 13.7}, "nearest_atom_to_that_site_now_A": 2.59, "Nb_to_that_A": 2.59, "over_the_lowest_form_eV": {"r²SCAN": 0.13}}, {"form": "D", "Nb": {"neighbours_A": {"Rh": [2.68, 2.68, 2.68, 2.68, 2.69, 2.69, 2.69, 2.69, 2.69, 2.69, 2.71, 2.71]}, "next_atom_beyond_those_A": 3.79, "Voronoi_volume_A3": 13.8, "from_the_nearest_Rh_site_A": 0.0, "Bader_charge_e": 1.51}, "emptiest_Rh_site_before_it_was_emptied": {"neighbours_A": {"Rh": [2.69, 2.69, 2.69, 2.69, 2.69, 2.69, 2.69, 2.69, 2.69, 2.69, 2.69, 2.69]}, "next_atom_beyond_those_A": 3.8, "Voronoi_volume_A3": 13.7}, "nearest_atom_to_that_site_now_A": 2.64, "Nb_to_that_A": 4.65, "over_the_lowest_form_eV": {"r²SCAN": 0.18}}], "lowest_form_over_the_lowest_state_of_Nb_here_eV": {"r²SCAN": 1.7, "PBEsol": 1.94, "RPBE": 1.6}, "main_hops": [{"hop": 1, "between_forms": ["C", "C"], "atoms_that_move_A": [["Nb", 2.48]], "Nb_at_the_top": {"neighbours_A": {"Rh": [2.44, 2.45, 2.45, 2.45]}, "next_atom_beyond_those_A": 2.93, "Voronoi_volume_A3": 17.2, "Bader_charge_e": 1.52}, "top_over_its_two_ends_eV": {"r²SCAN": [1.54, 1.54]}, "top_over_the_lowest_form_eV": {"r²SCAN": 1.66}}, {"hop": 2, "between_forms": ["C", "D"], "atoms_that_move_A": [["Rh", 2.61]], "Rh_at_the_top": {"neighbours_A": {"Rh": [2.46, 2.46, 2.47, 2.47, 2.88, 2.89, 2.91, 2.93]}, "next_atom_beyond_those_A": 3.46, "Voronoi_volume_A3": 17.2, "Bader_charge_e": 0.05}, "top_over_its_two_ends_eV": {"r²SCAN": [1.85, 1.8]}, "top_over_the_lowest_form_eV": {"r²SCAN": 1.98}}], "lowest_route_in_any_direction": {"hops_in_a_repeat": 7, "repeat_A": 2.69, "highest_hop": 2, "migration_barrier_eV": {"r²SCAN": 1.98, "PBEsol": 2.09, "RPBE": 1.83}}}, {"defect": "Nb as an interstitial, or on a site beside an interstitial Rh atom", "not_calculated": "The learned potential put this defect's forms, and any routes that it found, over 1 eV above another's."}], "at_the_interface": [{"defect": "Nb on a site", "searched": {"PET-MAD": {"starts": 28, "forms": 12}, "r²SCAN": {"forms": 6}}, "forms": [{"form": "A", "Nb": {"height_A": -3.29, "neighbours_A": {"Rh": [2.66, 2.67, 2.67, 2.67, 2.68, 2.69, 2.7, 2.71, 2.71, 2.72, 2.77, 2.79]}, "next_atom_beyond_those_A": 3.78, "Voronoi_volume_A3": 14.0, "from_the_nearest_Rh_site_A": 0.04, "Bader_charge_e": 1.49}, "over_the_lowest_form_eV": {"r²SCAN": 0.0}}, {"form": "B", "Nb": {"height_A": -3.29, "neighbours_A": {"Rh": [2.65, 2.67, 2.68, 2.68, 2.7, 2.7, 2.72, 2.72, 2.73, 2.74, 2.75, 2.79]}, "next_atom_beyond_those_A": 3.78, "Voronoi_volume_A3": 14.1, "from_the_nearest_Rh_site_A": 0.02, "Bader_charge_e": 1.48}, "over_the_lowest_form_eV": {"r²SCAN": 0.04}}, {"form": "C", "Nb": {"height_A": -3.32, "neighbours_A": {"Rh": [2.65, 2.66, 2.66, 2.68, 2.68, 2.69, 2.7, 2.7, 2.71, 2.72, 2.75, 2.82]}, "next_atom_beyond_those_A": 3.77, "Voronoi_volume_A3": 13.9, "from_the_nearest_Rh_site_A": 0.03, "Bader_charge_e": 1.48}, "over_the_lowest_form_eV": {"r²SCAN": 0.08}}], "lowest_form_over_the_lowest_state_of_Nb_here_eV": {"r²SCAN": 0.0, "PBEsol": 0.0, "RPBE": 0.0}}, {"defect": "Nb in place of Rh, with one Rh vacancy", "searched": {"PET-MAD": {"starts": 292, "forms": 291, "paths": 712}, "r²SCAN": {"forms": 41, "paths": 31, "further_tops_looked_at": 26}}, "forms": [{"form": "A", "Nb": {"height_A": -3.28, "neighbours_A": {"Rh": [2.66, 2.67, 2.69, 2.7, 2.7, 2.7, 2.72, 2.72, 2.72, 2.74, 2.77, 2.78]}, "next_atom_beyond_those_A": 3.73, "Voronoi_volume_A3": 14.1, "from_the_nearest_Rh_site_A": 0.04, "Bader_charge_e": 1.51}, "emptiest_Rh_site_before_it_was_emptied": {"height_A": -3.38, "neighbours_A": {"Rh": [2.65, 2.65, 2.65, 2.68, 2.68, 2.68, 2.69, 2.69, 2.69, 2.71, 2.71, 2.71]}, "next_atom_beyond_those_A": 3.77, "Voronoi_volume_A3": 13.7}, "nearest_atom_to_that_site_now_A": 2.54, "Nb_to_that_A": 5.34, "over_the_lowest_form_eV": {"r²SCAN": 0.0}}, {"form": "B", "Nb": {"height_A": -3.3, "neighbours_A": {"Rh": [2.65, 2.67, 2.67, 2.69, 2.7, 2.7, 2.7, 2.72, 2.72, 2.73, 2.77, 2.78]}, "next_atom_beyond_those_A": 3.8, "Voronoi_volume_A3": 14.1, "from_the_nearest_Rh_site_A": 0.04, "Bader_charge_e": 1.51}, "emptiest_Rh_site_before_it_was_emptied": {"height_A": -3.35, "neighbours_A": {"Rh": [2.65, 2.65, 2.66, 2.68, 2.68, 2.68, 2.69, 2.7, 2.71, 2.71, 2.76, 2.79]}, "next_atom_beyond_those_A": 3.76, "Voronoi_volume_A3": 13.9}, "nearest_atom_to_that_site_now_A": 2.45, "Nb_to_that_A": 5.35, "over_the_lowest_form_eV": {"r²SCAN": 0.07}}, {"form": "C", "Nb": {"height_A": -3.32, "neighbours_A": {"Rh": [2.65, 2.67, 2.68, 2.69, 2.7, 2.7, 2.72, 2.72, 2.72, 2.73, 2.76, 2.76]}, "next_atom_beyond_those_A": 3.72, "Voronoi_volume_A3": 14.0, "from_the_nearest_Rh_site_A": 0.03, "Bader_charge_e": 1.51}, "emptiest_Rh_site_before_it_was_emptied": {"height_A": -3.33, "neighbours_A": {"Rh": [2.66, 2.67, 2.67, 2.67, 2.67, 2.69, 2.69, 2.69, 2.7, 2.73, 2.77, 2.79]}, "next_atom_beyond_those_A": 3.79, "Voronoi_volume_A3": 13.9}, "nearest_atom_to_that_site_now_A": 2.6, "Nb_to_that_A": 5.34, "over_the_lowest_form_eV": {"r²SCAN": 0.22}}, {"form": "D", "Nb": {"height_A": -3.28, "neighbours_A": {"Rh": [2.64, 2.66, 2.67, 2.68, 2.7, 2.7, 2.7, 2.71, 2.72, 2.78, 2.82]}, "next_atom_beyond_those_A": 3.76, "Voronoi_volume_A3": 15.1, "from_the_nearest_Rh_site_A": 0.04, "Bader_charge_e": 1.47}, "emptiest_Rh_site_before_it_was_emptied": {"height_A": -3.35, "neighbours_A": {"Rh": [2.65, 2.65, 2.66, 2.68, 2.68, 2.68, 2.69, 2.7, 2.71, 2.71, 2.76, 2.79]}, "next_atom_beyond_those_A": 3.76, "Voronoi_volume_A3": 13.9}, "nearest_atom_to_that_site_now_A": 2.48, "Nb_to_that_A": 2.66, "over_the_lowest_form_eV": {"r²SCAN": 0.34}}, {"form": "E", "Nb": {"height_A": -3.32, "neighbours_A": {"Rh": [2.65, 2.68, 2.69, 2.69, 2.69, 2.7, 2.7, 2.7, 2.72, 2.72, 2.74, 2.75]}, "next_atom_beyond_those_A": 3.71, "Voronoi_volume_A3": 14.0, "from_the_nearest_Rh_site_A": 0.03, "Bader_charge_e": 1.48}, "emptiest_Rh_site_before_it_was_emptied": {"height_A": -3.33, "neighbours_A": {"Rh": [2.66, 2.67, 2.67, 2.67, 2.67, 2.69, 2.69, 2.69, 2.7, 2.73, 2.77, 2.79]}, "next_atom_beyond_those_A": 3.79, "Voronoi_volume_A3": 13.9}, "nearest_atom_to_that_site_now_A": 2.6, "Nb_to_that_A": 4.6, "over_the_lowest_form_eV": {"r²SCAN": 0.5}}, {"form": "F", "Nb": {"height_A": -3.32, "neighbours_A": {"Rh": [2.6, 2.63, 2.65, 2.68, 2.69, 2.71, 2.72, 2.73, 2.75, 2.77, 2.81]}, "next_atom_beyond_those_A": 3.71, "Voronoi_volume_A3": 15.1, "from_the_nearest_Rh_site_A": 0.11, "Bader_charge_e": 1.47}, "emptiest_Rh_site_before_it_was_emptied": {"height_A": -3.31, "neighbours_A": {"Rh": [2.66, 2.67, 2.67, 2.68, 2.69, 2.69, 2.69, 2.7, 2.72, 2.73, 2.77, 2.79]}, "next_atom_beyond_those_A": 3.75, "Voronoi_volume_A3": 14.0}, "nearest_atom_to_that_site_now_A": 2.58, "Nb_to_that_A": 2.58, "over_the_lowest_form_eV": {"r²SCAN": 0.52}}], "lowest_form_over_the_lowest_state_of_Nb_here_eV": {"r²SCAN": 1.21, "PBEsol": 1.47, "RPBE": 1.18}, "main_hops": [{"hop": 1, "between_forms": ["D", "F"], "atoms_that_move_A": [["Nb", 2.56]], "Nb_at_the_top": {"height_A": -3.31, "neighbours_A": {"Rh": [2.42, 2.46, 2.46, 2.51]}, "next_atom_beyond_those_A": 2.94, "Voronoi_volume_A3": 17.5, "Bader_charge_e": 1.47}, "top_over_its_two_ends_eV": {"r²SCAN": [1.56, 1.38]}, "top_over_the_lowest_form_eV": {"r²SCAN": 1.9}}, {"hop": 2, "between_forms": ["one that isn't listed", "one that isn't listed"], "atoms_that_move_A": [["Rh", 2.64]], "Rh_at_the_top": {"height_A": -3.26, "neighbours_A": {"Rh": [2.47, 2.48, 2.48, 2.55, 2.84, 2.93, 2.96, 2.96]}, "next_atom_beyond_those_A": 3.45, "Voronoi_volume_A3": 17.6, "Bader_charge_e": 0.03}, "top_over_the_lowest_form_eV": {"r²SCAN": 1.98}}, {"hop": 3, "between_forms": ["F", "one that isn't listed"], "atoms_that_move_A": [["Rh", 2.58]], "Rh_at_the_top": {"height_A": -3.33, "neighbours_A": {"Rh": [2.44, 2.47, 2.52, 2.57, 2.84, 2.88, 2.88, 3.1]}, "next_atom_beyond_those_A": 3.44, "Voronoi_volume_A3": 17.6, "Bader_charge_e": 0.03}, "top_over_the_lowest_form_eV": {"r²SCAN": 2.02}}, {"hop": 4, "between_forms": ["one that isn't listed", "one that isn't listed"], "atoms_that_move_A": [["Rh", 2.73]], "Rh_at_the_top": {"height_A": -0.86, "neighbours_A": {"Ti": [2.42, 2.44], "Rh": [2.49, 2.54, 2.65]}, "next_atom_beyond_those_A": 3.05, "Voronoi_volume_A3": 17.2, "Bader_charge_e": -0.69}, "top_over_the_lowest_form_eV": {"r²SCAN": 2.03}}, {"hop": 5, "between_forms": ["C", "E"], "atoms_that_move_A": [["Rh", 2.65]], "Rh_at_the_top": {"height_A": -3.25, "neighbours_A": {"Rh": [2.47, 2.48, 2.49, 2.54, 2.84, 2.94, 2.96, 2.98]}, "next_atom_beyond_those_A": 3.43, "Voronoi_volume_A3": 17.6, "Bader_charge_e": 0.03}, "top_over_its_two_ends_eV": {"r²SCAN": [1.82, 1.53]}, "top_over_the_lowest_form_eV": {"r²SCAN": 2.03}}], "lowest_route_along_[-101]": {"hops_in_a_repeat": 53, "repeat_A": {"[-101]": 10.75, "[1-21]": 0.0}, "highest_hop": 5, "migration_barrier_eV": {"r²SCAN": 2.03, "PBEsol": 2.14, "RPBE": 1.87}}, "lowest_route_along_[1-21]": {"hops_in_a_repeat": 53, "repeat_A": {"[-101]": 5.38, "[1-21]": 9.31}, "highest_hop": 5, "migration_barrier_eV": {"r²SCAN": 2.03, "PBEsol": 2.14, "RPBE": 1.87}}}, {"defect": "Nb as an interstitial, or on a site beside an interstitial Rh atom", "not_calculated": "The learned potential put this defect's forms, and any routes that it found, over 1 eV above another's."}], "result": {"in the perfect crystal": {"carried_in_r²SCAN_by": "Nb in place of Rh, with one Rh vacancy", "activation_energy_eV": {"r²SCAN": 3.68, "PBEsol": 4.03, "RPBE": 3.43}}, "along [-101]": {"carried_in_r²SCAN_by": "Nb in place of Rh, with one Rh vacancy", "activation_energy_eV": {"r²SCAN": 3.25, "PBEsol": 3.61, "RPBE": 3.04}}, "along [1-21]": {"carried_in_r²SCAN_by": "Nb in place of Rh, with one Rh vacancy", "activation_energy_eV": {"r²SCAN": 3.25, "PBEsol": 3.61, "RPBE": 3.04}}, "segregation_energy_eV_negative_if_bound": {"r²SCAN": 0.19, "PBEsol": 0.11, "RPBE": 0.13}, "easiest_top_over_the_lowest_state_in_the_perfect_crystal_eV": {"r²SCAN": 3.43, "PBEsol": 3.71, "RPBE": 3.18}, "easiest_direction_less_the_perfect_crystal_eV": {"r²SCAN": -0.43, "PBEsol": -0.42, "RPBE": -0.38}, "agreement": "The methods agree on the sign. In r²SCAN, PBEsol and RPBE the activation energy is lower along the interface. They span 0.05 eV, or 12% of the largest.", "with_the_segregation_energy_counted": {"about": "That difference plus the segregation energy is the change in the activation energy of the flux of Nb, while it's dilute and in equilibrium with the perfect crystal. A strongly bound one soon fills its sites, and then gains less.", "easiest_direction_less_the_perfect_crystal_eV": {"r²SCAN": -0.24, "PBEsol": -0.31, "RPBE": -0.25}, "agreement": "The methods agree on the sign. In r²SCAN, PBEsol and RPBE that flux has a lower activation energy along the interface. They span 0.07 eV, or 23% of the largest."}, "log10_rates": {"about": "The common logarithm of (kT/h) exp(−E/kT), per second, with that activation energy as E. The prefactor is assumed, and entropies and correlation are left out, so it may be off by a few powers of ten.", "at_100_C": {"easiest direction": {"r²SCAN": -31.0, "PBEsol": -35.9, "RPBE": -28.2, "spread": 7.7}, "perfect crystal": {"r²SCAN": -36.8, "PBEsol": -41.5, "RPBE": -33.4, "spread": 8.1}}, "at_400_C": {"easiest direction": {"r²SCAN": -11.2, "PBEsol": -13.9, "RPBE": -9.6, "spread": 4.3}, "perfect crystal": {"r²SCAN": -14.4, "PBEsol": -17.0, "RPBE": -12.5, "spread": 4.5}}}}, "structures": {"of": "Nb in place of Rh, with one Rh vacancy, at the interface, relaxed in r²SCAN", "cell_A": [[10.7495, 0.0, 0.0], [-5.3747, 9.3093, 0.0], [5.3747, -3.1031, 22.6404]], "interface_at_z_A": 11.32, "symbols": "N N N N N N N N N N N N N Ti Ti Ti Ti Ti Ti Ti Ti Ti Ti Ti Ti Ti Rh Rh Rh Rh Rh Rh Rh Rh Rh Rh Rh Rh Rh Rh Rh Rh Ti Ti Ti Ti Ti Ti Ti Ti Ti Ti Ti Ti Ti N N N N N N N N N N N N N Ti Ti Ti Ti Ti Ti Ti Ti Ti Ti Ti Ti Ti N N N N N N N N N N N N N Ti Ti Ti Ti Ti Ti Ti Ti Ti Ti Ti Ti Ti Rh Rh Rh Rh Rh Rh Rh Rh Rh Rh Rh Rh Rh Rh Rh Rh Rh Rh Rh Rh Rh Rh Rh Rh Rh Rh Rh Rh Rh Rh Rh Rh Rh Rh Rh Rh Rh Rh Rh Rh Rh Rh Rh Rh Rh Rh Rh Rh Rh Rh Rh Rh Rh Rh Rh Rh Rh Rh Rh Rh Rh Rh Rh Rh Rh Rh Rh Rh Rh Rh Rh Rh Rh Rh Rh Rh Rh Rh Nb", "lowest_form_A": [[9.93, 3.37, 18.46], [12.0, 1.18, 18.49], [2.04, 4.05, 18.47], [14.06, -0.97, 18.46], [4.16, 1.89, 18.52], [4.92, 4.77, 18.52], [-0.01, 6.21, 18.44], [6.21, -0.24, 18.47], [7.03, 2.67, 18.52], [7.85, 5.52, 18.47], [8.24, -2.38, 18.46], [9.1, 0.5, 18.49], [11.13, -1.67, 18.49], [8.7, 2.19, 19.66], [10.74, 0.0, 19.64], [11.54, 2.84, 19.67], [12.8, -2.11, 19.67], [2.91, 0.68, 19.66], [3.64, 3.53, 19.66], [9.51, 5.06, 19.66], [4.99, -1.45, 19.66], [5.87, 1.4, 19.66], [6.59, 4.39, 19.66], [1.61, 5.72, 19.66], [7.88, -0.72, 19.67], [4.5, 6.45, 19.66], [-0.01, 6.21, 21.76], [3.95, -0.75, 21.79], [2.63, 1.65, 21.8], [1.39, 3.95, 21.79], [2.73, 6.26, 21.79], [6.63, -0.76, 21.79], [5.28, 1.58, 21.92], [4.09, 3.95, 21.92], [5.47, 6.21, 21.8], [9.43, -0.79, 21.76], [8.0, 1.46, 21.8], [6.73, 3.8, 21.92], [8.09, 6.13, 21.79], [12.08, -0.73, 21.76], [10.71, 1.54, 21.76], [9.42, 3.81, 21.79], [7.4, 7.14, 12.4], [9.48, 4.92, 12.33], [4.88, -1.38, 12.36], [0.85, 2.86, 12.41], [1.73, 5.77, 12.35], [7.83, -0.67, 12.4], [2.84, 0.74, 12.4], [3.76, 3.6, 12.42], [4.56, 6.48, 12.4], [10.73, 0.0, 12.42], [5.76, 1.46, 12.42], [6.6, 4.27, 12.4], [8.67, 2.12, 12.38], [-1.67, 6.66, 13.51], [0.43, 4.55, 13.51], [1.2, 7.42, 13.52], [2.49, 2.39, 13.6], [3.31, 5.27, 13.58], [9.48, -1.17, 13.57], [4.52, 0.25, 13.58], [5.36, 3.11, 13.63], [6.18, 5.95, 13.59], [12.38, -0.49, 13.57], [7.42, 0.98, 13.6], [8.26, 3.81, 13.58], [10.34, 1.68, 13.57], [7.85, 5.49, 14.76], [9.92, 3.35, 14.76], [-0.01, 6.21, 14.71], [11.99, 1.19, 14.79], [2.06, 4.07, 14.77], [2.88, 6.94, 14.77], [3.29, -0.96, 14.77], [4.13, 1.91, 14.79], [4.94, 4.78, 14.79], [11.14, -1.67, 14.79], [6.18, -0.23, 14.77], [7.02, 2.64, 14.79], [9.08, 0.5, 14.79], [9.5, 5.02, 16.0], [11.58, 2.87, 16.02], [1.64, 5.74, 16.0], [2.89, 0.71, 16.03], [3.71, 3.58, 16.04], [4.53, 6.45, 16.03], [4.95, -1.43, 16.01], [5.78, 1.44, 16.04], [6.6, 4.3, 16.04], [12.8, -2.15, 16.02], [7.84, -0.7, 16.02], [8.68, 2.16, 16.03], [10.74, 0.01, 16.03], [8.26, 3.84, 17.28], [10.34, 1.68, 17.27], [0.41, 4.54, 17.27], [12.4, -0.49, 17.27], [2.48, 2.38, 17.28], [3.29, 5.25, 17.29], [9.09, 6.68, 17.27], [4.55, 0.24, 17.29], [5.37, 3.11, 17.32], [6.18, 5.98, 17.28], [6.6, -1.9, 17.27], [7.44, 0.97, 17.28], [9.49, -1.18, 17.27], [-4.03, 8.56, 1.43], [-0.02, 1.55, 1.43], [-1.39, 3.88, 1.44], [-2.69, 6.26, 1.43], [-1.33, 8.58, 1.44], [2.67, 1.56, 1.42], [1.3, 3.86, 1.44], [0.0, 6.21, 1.49], [1.38, 8.51, 1.44], [5.39, 1.55, 1.4], [4.01, 3.87, 1.4], [2.71, 6.18, 1.45], [4.04, 8.52, 1.44], [8.06, 1.53, 1.41], [6.71, 3.9, 1.4], [5.38, 6.23, 1.41], [-2.68, 7.76, 3.6], [1.34, 0.79, 3.62], [-0.03, 3.11, 3.6], [-1.35, 5.44, 3.63], [0.0, 7.76, 3.64], [4.04, 0.79, 3.62], [2.69, 3.11, 3.62], [1.34, 5.42, 3.64], [2.7, 7.75, 3.63], [6.72, 0.78, 3.62], [5.39, 3.12, 3.58], [4.04, 5.42, 3.62], [5.39, 7.76, 3.62], [9.4, 0.77, 3.62], [8.05, 3.1, 3.62], [6.72, 5.44, 3.61], [-1.34, 6.98, 5.83], [2.69, 0.01, 5.82], [1.35, 2.32, 5.81], [-0.01, 4.67, 5.82], [1.33, 6.97, 5.85], [5.39, -0.0, 5.82], [4.03, 2.32, 5.82], [2.67, 4.65, 5.81], [4.03, 6.98, 5.82], [8.08, 0.01, 5.82], [6.72, 2.34, 5.8], [5.37, 4.65, 5.8], [6.72, 7.0, 5.8], [10.75, 0.0, 5.82], [9.41, 2.34, 5.8], [8.06, 4.67, 5.81], [-1.28, 8.53, 7.97], [1.33, 3.87, 7.98], [2.7, 6.17, 7.97], [6.76, -0.75, 7.98], [5.4, 1.56, 8.01], [4.03, 3.85, 8.0], [5.36, 6.19, 8.02], [9.42, -0.79, 8.01], [8.06, 1.58, 8.01], [6.69, 3.89, 8.0], [8.03, 6.23, 7.97], [12.11, -0.76, 8.01], [10.74, 1.56, 8.01], [9.37, 3.9, 7.96], [1.26, 5.44, 10.05], [0.08, 7.69, 10.07], [4.14, 0.76, 10.29], [2.64, 3.09, 10.29], [4.0, 5.38, 10.28], [2.73, 7.68, 10.24], [6.8, 0.77, 10.3], [5.38, 3.1, 10.3], [6.72, 5.5, 10.28], [5.41, 7.78, 10.31], [9.42, 0.75, 10.3], [8.05, 3.19, 10.26], [-1.28, 5.54, 10.02], [-2.62, 7.84, 10.25], [1.31, 0.79, 10.31], [-0.07, 3.13, 10.24], [2.71, 1.53, 8.04]], "top_of_the_easiest_route_A": [[9.93, 3.37, 18.46], [12.0, 1.18, 18.49], [2.04, 4.05, 18.47], [14.06, -0.97, 18.46], [4.16, 1.89, 18.52], [4.92, 4.77, 18.52], [-0.01, 6.21, 18.44], [6.21, -0.24, 18.47], [7.03, 2.67, 18.52], [7.85, 5.52, 18.47], [8.24, -2.38, 18.46], [9.1, 0.5, 18.49], [11.13, -1.67, 18.49], [8.7, 2.19, 19.66], [10.74, 0.0, 19.64], [11.54, 2.84, 19.67], [12.8, -2.11, 19.67], [2.91, 0.68, 19.66], [3.64, 3.53, 19.66], [9.51, 5.06, 19.66], [4.99, -1.45, 19.66], [5.87, 1.4, 19.66], [6.59, 4.39, 19.66], [1.61, 5.72, 19.66], [7.88, -0.72, 19.67], [4.5, 6.45, 19.66], [-0.01, 6.21, 21.76], [3.95, -0.75, 21.79], [2.63, 1.65, 21.8], [1.39, 3.95, 21.79], [2.73, 6.26, 21.79], [6.63, -0.76, 21.79], [5.28, 1.58, 21.92], [4.09, 3.95, 21.92], [5.47, 6.21, 21.8], [9.43, -0.79, 21.76], [8.0, 1.46, 21.8], [6.73, 3.8, 21.92], [8.09, 6.13, 21.79], [12.08, -0.73, 21.76], [10.71, 1.54, 21.76], [9.42, 3.81, 21.79], [7.38, 7.12, 12.4], [9.51, 4.93, 12.39], [4.85, -1.39, 12.41], [0.86, 2.86, 12.38], [1.69, 5.78, 12.39], [7.82, -0.69, 12.39], [2.83, 0.72, 12.42], [3.75, 3.59, 12.41], [4.55, 6.45, 12.34], [10.73, -0.0, 12.41], [5.75, 1.43, 12.45], [6.6, 4.25, 12.42], [8.67, 2.12, 12.35], [-1.68, 6.64, 13.54], [0.43, 4.54, 13.53], [1.19, 7.42, 13.54], [2.49, 2.38, 13.6], [3.3, 5.26, 13.57], [9.48, -1.19, 13.55], [4.51, 0.25, 13.61], [5.36, 3.1, 13.64], [6.17, 5.94, 13.58], [12.37, -0.51, 13.57], [7.43, 0.97, 13.6], [8.26, 3.8, 13.58], [10.34, 1.68, 13.56], [7.84, 5.48, 14.77], [9.92, 3.34, 14.76], [-0.02, 6.21, 14.75], [11.98, 1.18, 14.8], [2.06, 4.06, 14.76], [2.88, 6.93, 14.77], [3.28, -0.97, 14.78], [4.13, 1.9, 14.8], [4.94, 4.78, 14.78], [11.13, -1.68, 14.78], [6.18, -0.24, 14.78], [7.03, 2.63, 14.79], [9.08, 0.49, 14.78], [9.5, 5.01, 16.01], [11.58, 2.87, 16.02], [1.64, 5.73, 16.01], [2.88, 0.71, 16.04], [3.71, 3.58, 16.05], [4.52, 6.45, 16.03], [4.95, -1.44, 16.02], [5.78, 1.44, 16.05], [6.6, 4.3, 16.05], [12.79, -2.16, 16.02], [7.84, -0.71, 16.02], [8.68, 2.16, 16.03], [10.74, -0.0, 16.03], [8.26, 3.83, 17.29], [10.34, 1.68, 17.26], [0.41, 4.54, 17.27], [12.39, -0.49, 17.27], [2.47, 2.38, 17.29], [3.29, 5.25, 17.28], [9.09, 6.68, 17.27], [4.54, 0.23, 17.29], [5.37, 3.11, 17.32], [6.18, 5.97, 17.28], [6.6, -1.9, 17.27], [7.44, 0.97, 17.28], [9.49, -1.18, 17.26], [-4.03, 8.57, 1.42], [-0.02, 1.55, 1.42], [-1.39, 3.88, 1.44], [-2.68, 6.27, 1.43], [-1.32, 8.59, 1.45], [2.67, 1.57, 1.41], [1.31, 3.86, 1.44], [0.0, 6.2, 1.49], [1.38, 8.53, 1.44], [5.39, 1.57, 1.4], [4.02, 3.88, 1.4], [2.71, 6.18, 1.44], [4.05, 8.53, 1.42], [8.07, 1.54, 1.4], [6.71, 3.91, 1.4], [5.39, 6.24, 1.4], [-2.67, 7.8, 3.61], [1.34, 0.81, 3.59], [-0.01, 3.1, 3.63], [-1.35, 5.43, 3.6], [0.01, 7.78, 3.62], [4.05, 0.81, 3.63], [2.7, 3.11, 3.63], [1.35, 5.43, 3.63], [2.7, 7.76, 3.62], [6.73, 0.8, 3.59], [5.38, 3.12, 3.61], [4.04, 5.44, 3.59], [5.39, 7.78, 3.61], [9.4, 0.78, 3.62], [8.04, 3.11, 3.62], [6.74, 5.46, 3.59], [-1.34, 7.0, 5.79], [2.72, 0.03, 5.81], [1.37, 2.33, 5.82], [-0.01, 4.65, 5.79], [1.36, 6.98, 5.79], [5.38, 0.0, 5.82], [4.08, 2.39, 5.9], [2.7, 4.65, 5.81], [4.02, 7.01, 5.79], [8.06, 0.03, 5.8], [6.71, 2.39, 5.86], [5.39, 4.74, 5.72], [6.74, 7.02, 5.78], [10.76, 0.03, 5.8], [9.4, 2.34, 5.82], [8.05, 4.67, 5.8], [0.01, 6.19, 7.94], [2.74, 1.58, 8.04], [1.37, 3.84, 7.97], [2.72, 6.13, 7.96], [6.78, -0.82, 7.97], [5.43, 1.43, 8.04], [5.4, 3.9, 8.07], [5.38, 6.37, 7.94], [9.4, -0.75, 8.01], [8.06, 1.59, 8.01], [9.37, 3.9, 7.96], [8.02, 6.2, 7.96], [12.13, -0.72, 8.02], [10.75, 1.56, 8.02], [1.31, 5.33, 10.12], [0.13, 7.68, 10.19], [4.1, 0.74, 10.3], [2.63, 3.04, 10.29], [4.03, 5.28, 10.14], [2.78, 7.62, 10.25], [6.8, 0.73, 10.28], [5.36, 3.03, 10.45], [6.68, 5.44, 10.23], [5.43, 7.76, 10.3], [9.42, 0.71, 10.29], [7.99, 3.16, 10.2], [-1.37, 5.48, 10.12], [-2.63, 7.8, 10.27], [1.33, 0.77, 10.31], [-0.12, 3.09, 10.25], [4.05, -0.81, 8.0]]}, "notes_on_the_results": {"doubts": ["For Nb in place of Rh, with one Rh vacancy, at the interface: the host can rebuild around it into a structure that is 0.57 eV lower in r²SCAN, at the relaxations' settings. That was set aside, so its forms here are only metastable, and a route through rebuilt ones might have a lower top."]}, "run_times": ["search for forms and paths on the learned potential PET-MAD, 23 runs (107 to 187 atoms): 2 to 3,971 s each on 8 vCPUs (AMD EPYC, Intel Xeon).", "search for forms and paths on the learned potential PET-MAD, 2 runs (186 to 188 atoms): 9,019 to 11,908 s each on 16 vCPUs (AMD EPYC).", "force constants on the learned potential PET-MAD, from which DFT's optimiser starts, 26 runs (186 to 187 atoms): 65 to 504 s each on 8 vCPUs (AMD EPYC, Intel Xeon).", "r²SCAN relaxations of forms, paths and saddles in the DFT code, 31 runs (186 to 187 atoms): 13 to 163 s each on one H100.", "r²SCAN single point, with a search for lower electronic states, in the DFT code, 22 runs (107 to 187 atoms): 38 to 99 s each on one H100.", "PBEsol stresses of the perfect crystal, for its lattice, in the DFT code (1 atoms): 6 s on 16 vCPUs (AMD EPYC).", "PBEsol single point, with a search for lower electronic states, in the DFT code, 8 runs (107 to 187 atoms): 22 to 46 s each on one H100.", "RPBE stresses of the perfect crystal, for its lattice, in the DFT code (1 atoms): 5 s on 16 vCPUs (AMD EPYC).", "RPBE single point, with a search for lower electronic states, in the DFT code, 9 runs (107 to 187 atoms): 26 to 75 s each on one H100.", "r²SCAN single point, with a search for lower electronic states, in the DFT code (187 atoms): 116 s on one H200.", "PBEsol single point, with a search for lower electronic states, in the DFT code, 2 runs (108 to 187 atoms): 21 to 75 s each on one H200.", "r²SCAN relaxations of forms, paths and saddles in the DFT code, 7 runs (107 to 108 atoms): 339 to 1,257 s each on 8 vCPUs (AMD EPYC, AMD EPYC 9755, Intel Xeon).", "RPBE single point, with a search for lower electronic states, in the DFT code (108 atoms): 22 s on one H200."]}